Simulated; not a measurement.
{"formula": "AgRhF7", "space_group": "Pnma", "property": "orbital make-up of the electronic states", "method": {"name": "r²SCAN, with Löwdin's projections of the states", "program": "our DFT code", "known_error": "In our tests on 61 crystals, our DFT code and VASP agreed within 0.05 eV on a centre and 1 point on a share nine times in ten, but another choice of orbitals often changes a share by 10 to 60% of itself, and typically moves a centre by 0.1 eV, or by 0.3 for an early metal's d and 0.7 for a metal's p."}, "notes": ["Our DFT code projects the states on free atoms' orbitals, made orthogonal by Löwdin's method, and our own script averages over energy, so counts and shares are approximate.", "A shell's centre is the mean energy of the middle 80% of its filled states, over all its element's atoms, and its marks are the means around their 10% and 90% points. Its count includes its share of the bonds, so a formally empty shell has one too.", "What a shell has below the lowest energy that is counted, as in the 2s bands of N, O and F, is left out, so its count can be short.", "Energies are from the valence-band top, and states are counted down to −12 eV. A shell may have gaps between its marks, so its centre is a mean and needn't be a level. Weight in a distant band can pull a mark far out, and the centre too.", "The shares of the highest filled and the lowest empty state are means over any states that are degenerate with them. Those within 0.3 eV can differ, since a flatter band nearby can outweigh that state.", "The rest of the states lies in shells that aren't named, such as most elements' outer s, or in no orbital, as between the atoms. Most metals' empty p shells aren't projected on, so their neighbours' counts and shares take in part of that weight.", "The remaining notes are on the crystal's structure and ground state.", "r²SCAN can choose the wrong magnetic order, or give one to a crystal that really has none."], "caution": "The crystal's structure or ground state is in some doubt; see the notes after the results.", "values": {"filled_shells": {"Ag 4d": {"electrons_per_atom": 9.3, "centre_eV": -2.16, "lower_mark_eV": -4.7, "upper_mark_eV": -0.7}, "Rh 4d": {"electrons_per_atom": 6.3, "centre_eV": -4.74, "lower_mark_eV": -6.9, "upper_mark_eV": -0.7}, "F 2p": {"electrons_per_atom": 5.5, "centre_eV": -3.41, "lower_mark_eV": -5.9, "upper_mark_eV": -1.4}}, "shares_within_0.3_eV_of_the_valence_band_top_percent": {"F 2p": 44, "Rh 4d": 30, "Ag 4d": 23, "the rest": 3}, "shares_within_0.3_eV_of_the_conduction_band_bottom_percent": {"Rh 4d": 55, "F 2p": 42, "Ag 4d": 1, "the rest": 2}, "shares_of_the_highest_filled_state_percent": {"F 2p": 48, "Ag 4d": 31, "Rh 4d": 20, "the rest": 2}, "shares_of_the_lowest_empty_state_percent": {"Rh 4d": 50, "F 2p": 40, "Ag 4d": 8, "the rest": 3}}, "structure": {"cell": {"a": 7.724, "b": 7.001, "c": 10.174}, "sites": [["Ag", "4c", 0.1489, 0.25, 0.2435], ["Rh", "4c", 0.307, 0.25, 0.5587], ["F", "4c", 0.0259, 0.25, 0.0149], ["F", "4c", 0.0928, 0.25, 0.6306], ["F", "4c", 0.4014, 0.25, 0.1898], ["F", "8d", 0.1182, 0.5631, 0.1808], ["F", "8d", 0.2385, 0.066, 0.4343]], "relaxed_in": "r²SCAN", "starting_structure": "a guess, made by putting other elements into another crystal's structure, and relaxing or resizing it with learned potentials"}, "ground_state": {"method": "r²SCAN", "program": "our DFT code", "energy_above_hull_meV_per_atom": 0, "magnetic_order": "antiferromagnetic"}, "notes_on_the_results": {"notes": ["The remaining notes are on the crystal's structure and ground state.", "Without a U, the gap in r²SCAN of a compound with moments on an open d shell can be several times too narrow.", "The ground state leaves out spin–orbit coupling, which is strong on Rh, and can change or remove the moments, and with them the order and any gap."]}, "run_times": {"this_property": ["Our DFT code, r²SCAN single point with density of states (36 atoms, 48 k-points, 336-point k-mesh for the density of states, spin-polarised): 5.2 min on 16 vCPUs (AMD EPYC)."]}}